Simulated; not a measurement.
{"material": "Pm-3m SrTiO₃(100) on P4₂/nmc ZrO₂(001)", "family": "junctions of semiconductors and insulators", "design": {"substrate": "ZrO2 P4_2/nmc", "film": "SrTiO3", "fit": 1}, "method": "One abrupt interface between two stoichiometric slabs in vacuum, at 0 K, with the film strained to the substrate. Indices are on the axes of each space group's standard setting. Each crystal was relaxed beforehand in r²SCAN+rVV10 in VASP. The learned potential PET-MAD ranked its faces and endings, and with D3 chose the arrangement, and but for magnetic metals and some other magnets set the film's thinning and inner displacements and each slab's far face, which DFT holds as they are. r²SCAN+rVV10 in our DFT code (PAW, 480 eV, dipole correction) relaxed up to 6 Å on each side of the interface, and the same atoms of each slab alone, for up to three pairs of endings. The values are those of the pair with the highest work of separation less the cost of its two cuts, which is the potential's less what the bare slabs gain in DFT. Band edges are those of the unstrained bulk crystals in HSE06, plus any spin–orbit shift from r²SCAN in VASP, lined up by the atoms' potentials in each slab's middle, and followed to the interface along any field there.", "check_against_measurements": {"summary": "The valence offsets were compared with published measurements on 103 pairs, whatever face was measured, and the conduction offsets on 40, many of them derived from measured gaps. They were 0.91 and 0.93 eV off (root mean square). Half of the valence offsets were within 0.38 eV, but 19 missed by over 1 eV, and the worst by 3.9 eV. Sorted afterwards, those with a face that is said to be made neutral by a partly filled plane, or with a warning of a field, did no better than predicting no change, and those with a gap of over 6 eV were about 1.2 eV off. The work and the dipole are unchecked. About a fifth of the library was added after this comparison: most of its magnets, ordered alloys and semimetals, every crystal of over 24 atoms, and those with Pr, Nd or a noble gas.", "properties": {"valence offset": {"bar": "missed, with a mean error in a change of 0.92 eV, against a bar of 0.35 and 1.76 for predicting no change", "least_change_taken_as_resolved": "0.95 eV"}, "conduction offset": {"bar": "missed, with a mean error in a change of 0.70 eV, against a bar of 0.35 and 1.42 for predicting no change", "least_change_taken_as_resolved": "0.95 eV"}}}, "warnings": ["Nothing tests how far the two crystals would react in time, or whether this interface could be grown. Other faces, endings or oxygen contents can give very different values."], "caution": "Some of these results are doubtful; see the notes after them.", "substrate": {"formula": "ZrO2", "space_group": "P4_2/nmc", "lattice_lengths_A": [3.596, 3.596, 5.201], "face": "(001)", "cells_in_the_ending": 1, "outer_planes_before_relaxing": "O, Zr at 1.0 Å, O at 2.1 Å, O at 2.6 Å", "on_the_relaxed_bare_face": "each element's outermost atom lies at a depth of 0.0 Å for O and 0.9 Å for Zr", "hse06_gap_eV": 5.69, "r2scan_rvv10_gap_without_spin_orbit_coupling_eV": 4.58, "spin_orbit_coupling_included": true, "bare_ionisation_energy_eV": 8.89, "bare_electron_affinity_eV": 3.2}, "film": {"formula": "SrTiO3", "space_group": "Pm-3m", "lattice_lengths_A": [3.902, 3.902, 3.902], "face": "(100)", "cells_in_the_ending": 1, "outer_planes_before_relaxing": "TiO₂, SrO at 2.0 Å", "on_the_relaxed_bare_face": "each element's outermost atom lies at a depth of 0.0 Å for O, 0.1 Å for Ti and 1.8 Å for Sr", "note": "The lattice lengths are the unstrained crystal's, and the bare levels the strained film's.", "hse06_gap_eV": 3.34, "r2scan_rvv10_gap_without_spin_orbit_coupling_eV": 2.27, "spin_orbit_coupling_included": true, "bare_ionisation_energy_eV": 7.06, "bare_electron_affinity_eV": 3.73}, "fit": "4 cells of SrTiO₃(100) on 5 of ZrO₂(001), with [001] along [120], in 64.7 Å² and 205 atoms; the film is strained by +3.0% and +3.0% in the plane and −1.5% along its normal", "values": {"valence_offset_eV": 1.08, "conduction_offset_eV": -1.27, "work_of_separation_J_per_m2": 1.68, "shortest_distance_across_A": 1.92, "interface_dipole_eV": -0.75, "alignment": "straddling (type I), with the lower conduction edge in SrTiO₃ and the higher valence edge in SrTiO₃"}, "standard_errors": {}, "definitions": {"valence_offset_eV": "The film's valence edge less the substrate's.", "conduction_offset_eV": "The film's conduction edge less the substrate's.", "work_of_separation_J_per_m2": "The energy to part the interface into two relaxed slabs, with the film still strained.", "shortest_distance_across_A": "The shortest distance between an atom of the substrate and one of the film.", "interface_dipole_eV": "How far joining raises the film's levels against the substrate's, from where a common vacuum level puts them."}, "search": ["the learned potential PET-MAD, with D3's dispersion, relaxed 32 placings of 2 pairs of endings, and has a work of separation of 1.75 J/m² for this one", "ZrO₂ ends, before relaxing and in one cell of its face, in O, Zr at 1.0 Å, O at 2.1 Å, O at 2.6 Å", "SrTiO₃ ends, before relaxing and in one cell of its face, in TiO₂, SrO at 2.0 Å"], "other_endings": ["in the same DFT with SrTiO₃ ending in SrO, TiO₂ at 2.0 Å, which ranks 0.64 J/m² behind: valence offset +1.08 eV, conduction offset −1.28 eV, dipole −3.16 eV and work of separation 1.03 J/m², with a bare ionisation energy of 4.66 eV for SrTiO₃ and O–Zr nearest across (its joined cell's furthest atom, of O, moved 1.12 Å)"], "bonding": "shortest distance across 1.92 Å (Ti–O, the film's atom first); contacts within 1.17 times their covalent radii and 0.7 Å of both atoms' shortest: Ti–O 6.2 per nm² at 1.92–2.17 Å, O–Zr 4.6 per nm² at 1.98–2.17 Å", "structure": {"cell_A": [[3.596, 7.192, 0.0], [-7.192, 3.596, 0.0], [0.0, 0.0, 50.4]], "symbols": "O Zr O O Zr O O Zr O O Zr O O Zr O O Zr O O Zr O O Zr O O Zr O O Zr O O Zr O O Zr O O Zr O O Zr O O Zr O O Zr O O Zr O O Zr O O Zr O O Zr O O Zr O O Zr O O Zr O O Zr O O Zr O O Zr O O Zr O O Zr O O Zr O O Zr O O Zr O O Zr O O Zr O O Zr O O Zr O Sr O Ti O O Sr O Ti O O Sr O Ti O O Sr O Ti O O Sr O Ti O O Sr O Ti O O Sr O Ti O O Sr O Ti O O Sr O Ti O O Sr O Ti O O Sr O Ti O O Sr O Ti O O Sr O Ti O O Sr O Ti O O Sr O Ti O O Sr O Ti O O Sr O Ti O O Sr O Ti O O Sr O Ti O O Sr O Ti O O", "substrate_atoms": 105, "positions_from_the_learned_potential_A": [[-1.82, 3.6, 6.87], [-1.81, 5.4, 7.81], [-3.61, 5.4, 8.75], [-1.81, 3.6, 9.48], [-3.61, 3.6, 10.45], [-3.6, 5.4, 11.46], [-1.8, 3.6, 12.06], [-1.8, 5.39, 13.07], [-3.6, 5.39, 14.11], [-1.8, 3.6, 14.63], [-3.6, 3.6, 15.67], [-3.6, 5.39, 16.71], [-1.8, 3.6, 17.23], [-1.8, 5.39, 18.27], [-3.6, 5.38, 19.36], [-1.82, 3.56, 19.86], [-3.54, 3.75, 20.99], [-3.38, 5.55, 22.03], [-1.65, 3.64, 22.42], [-1.53, 5.48, 23.34], [-4.58, 7.24, 24.58], [-1.82, 7.2, 6.87], [-1.81, 9.0, 7.81], [-3.61, 9.0, 8.75], [-1.81, 7.2, 9.48], [-3.61, 7.19, 10.45], [-3.6, 8.99, 11.46], [-1.8, 7.19, 12.06], [-1.8, 8.99, 13.07], [-3.6, 8.99, 14.11], [-1.8, 7.19, 14.63], [-3.6, 7.19, 15.67], [-3.6, 8.99, 16.71], [-1.8, 7.19, 17.23], [-1.8, 8.99, 18.27], [-3.58, 9.02, 19.32], [-1.8, 7.17, 19.93], [-3.63, 7.23, 20.87], [-3.47, 8.98, 21.93], [-1.54, 7.38, 22.76], [-1.55, 9.13, 23.83], [-3.51, 9.74, 24.43], [-5.41, 3.6, 6.87], [-5.41, 5.4, 7.81], [-0.02, 1.81, 8.75], [-5.41, 3.6, 9.48], [3.58, 7.19, 10.45], [-0.01, 1.8, 11.46], [-5.4, 3.6, 12.06], [-5.39, 5.39, 13.07], [0.0, 1.8, 14.11], [-5.39, 3.6, 14.63], [0.0, 0.0, 15.67], [0.0, 1.8, 16.71], [-5.39, 3.6, 17.23], [-5.39, 5.39, 18.27], [0.01, 1.78, 19.31], [-5.35, 3.58, 20.02], [3.54, 7.13, 20.83], [0.16, 1.71, 21.87], [-4.91, 3.71, 22.97], [-5.51, 5.57, 23.7], [-0.12, 2.16, 24.42], [1.78, 3.6, 6.87], [1.78, 5.4, 7.81], [-0.02, 5.4, 8.75], [1.78, 3.6, 9.48], [-0.02, 3.6, 10.45], [-0.01, 5.4, 11.46], [1.8, 3.6, 12.06], [1.8, 5.39, 13.07], [0.0, 5.39, 14.11], [-5.39, 7.19, 14.63], [0.0, 3.6, 15.67], [0.0, 5.39, 16.71], [-5.39, 7.19, 17.23], [1.8, 5.39, 18.27], [-0.01, 5.31, 19.28], [-5.36, 7.2, 19.77], [0.04, 3.62, 20.82], [0.06, 5.46, 21.83], [1.75, 3.61, 22.28], [1.96, 5.3, 23.43], [0.2, 5.24, 24.46], [1.78, 7.2, 6.87], [-1.81, 1.8, 7.81], [-3.61, 1.81, 8.75], [1.78, 7.2, 9.48], [-0.02, 7.19, 10.45], [-0.01, 8.99, 11.46], [1.8, 7.19, 12.06], [-1.8, 1.8, 13.07], [-3.6, 1.8, 14.11], [1.8, 7.19, 14.63], [0.0, 7.19, 15.67], [-3.6, 1.8, 16.71], [1.8, 7.19, 17.23], [-1.8, 1.8, 18.27], [-0.01, 8.91, 19.28], [1.78, 7.17, 19.81], [0.01, 7.31, 20.89], [-3.44, 1.89, 21.87], [1.9, 7.14, 22.4], [-1.62, 1.79, 23.24], [0.41, 8.53, 24.45], [1.61, 5.89, 43.29], [-3.08, 10.26, 43.53], [-2.89, 10.36, 41.68], [2.38, 7.64, 41.63], [-3.9, 8.49, 41.63], [1.54, 5.83, 39.63], [-3.04, 10.29, 39.7], [-3.0, 10.31, 37.8], [2.39, 7.61, 37.8], [-3.9, 8.51, 37.8], [1.49, 5.81, 35.87], [-3.0, 10.31, 35.87], [-3.0, 10.31, 33.95], [2.39, 7.61, 33.95], [-3.9, 8.51, 33.95], [1.49, 5.81, 32.03], [-3.0, 10.31, 32.03], [-2.93, 10.21, 30.1], [2.35, 7.65, 30.07], [-3.88, 8.58, 30.02], [1.44, 5.89, 28.36], [-6.39, 3.34, 28.16], [-3.22, 10.03, 26.33], [2.35, 7.53, 26.51], [-3.92, 8.48, 26.84], [-0.19, 2.29, 43.29], [-4.87, 6.67, 43.53], [-4.69, 6.77, 41.68], [0.59, 4.04, 41.63], [-5.7, 4.89, 41.63], [-0.26, 2.24, 39.63], [-4.84, 6.7, 39.7], [-4.8, 6.71, 37.8], [0.59, 4.01, 37.8], [-5.7, 4.91, 37.8], [-0.31, 2.22, 35.87], [-4.8, 6.71, 35.87], [-4.8, 6.71, 33.95], [0.59, 4.01, 33.95], [-5.7, 4.91, 33.95], [-0.31, 2.22, 32.03], [-4.8, 6.71, 32.03], [-4.9, 6.6, 30.1], [0.66, 3.96, 29.97], [-5.7, 4.94, 30.23], [-0.37, 2.16, 28.23], [-4.5, 6.35, 28.19], [-4.96, 6.82, 26.41], [0.63, 3.94, 26.79], [-5.24, 5.09, 25.83], [-1.98, 7.68, 43.29], [0.52, 8.47, 43.53], [0.71, 8.57, 41.68], [-1.21, 9.44, 41.63], [-0.31, 6.69, 41.63], [-2.06, 7.63, 39.63], [0.56, 8.49, 39.7], [0.59, 8.51, 37.8], [-1.21, 9.41, 37.8], [-0.31, 6.71, 37.8], [-2.11, 7.61, 35.87], [0.59, 8.51, 35.87], [0.59, 8.51, 33.95], [-1.21, 9.41, 33.95], [-0.31, 6.71, 33.95], [-2.11, 7.61, 32.03], [0.59, 8.51, 32.03], [0.67, 8.58, 30.12], [-1.24, 9.41, 30.19], [-0.32, 6.65, 30.12], [-2.03, 7.59, 28.28], [0.38, 8.57, 28.25], [0.77, 8.51, 26.34], [-1.44, 9.38, 25.95], [-0.33, 6.71, 26.61], [-3.78, 4.09, 43.29], [-1.28, 4.87, 43.53], [-1.09, 4.97, 41.68], [-3.01, 5.84, 41.63], [-2.1, 3.09, 41.63], [-3.86, 4.04, 39.63], [-1.24, 4.9, 39.7], [-1.21, 4.91, 37.8], [-3.0, 5.81, 37.8], [-2.11, 3.11, 37.8], [-3.9, 4.01, 35.87], [-1.21, 4.91, 35.87], [-1.21, 4.91, 33.95], [-3.0, 5.81, 33.95], [-2.11, 3.11, 33.95], [-3.9, 4.01, 32.03], [-1.21, 4.91, 32.03], [-1.32, 5.02, 30.09], [-2.96, 5.84, 30.27], [-2.1, 3.1, 30.13], [-3.9, 3.94, 27.92], [-1.48, 4.98, 28.16], [-0.89, 5.05, 26.29], [-2.33, 5.36, 25.16], [-2.1, 2.94, 26.47]], "relaxed_positions_A": [[-1.82, 3.6, 6.87], [-1.81, 5.4, 7.81], [-3.61, 5.4, 8.75], [-1.81, 3.6, 9.48], [-3.61, 3.6, 10.45], [-3.6, 5.4, 11.46], [-1.8, 3.6, 12.06], [-1.8, 5.39, 13.07], [-3.6, 5.39, 14.11], [-1.8, 3.6, 14.63], [-3.6, 3.6, 15.67], [-3.6, 5.39, 16.71], [-1.8, 3.6, 17.23], [-1.8, 5.39, 18.27], [-3.6, 5.39, 19.35], [-1.82, 3.57, 19.85], [-3.54, 3.75, 20.99], [-3.37, 5.55, 22.02], [-1.66, 3.64, 22.42], [-1.53, 5.48, 23.35], [-4.58, 7.24, 24.58], [-1.82, 7.2, 6.87], [-1.81, 9.0, 7.81], [-3.61, 9.0, 8.75], [-1.81, 7.2, 9.48], [-3.61, 7.19, 10.45], [-3.6, 8.99, 11.46], [-1.8, 7.19, 12.06], [-1.8, 8.99, 13.07], [-3.6, 8.99, 14.11], [-1.8, 7.19, 14.63], [-3.6, 7.19, 15.67], [-3.6, 8.99, 16.71], [-1.8, 7.19, 17.23], [-1.8, 8.99, 18.27], [-3.59, 9.02, 19.31], [-1.8, 7.18, 19.92], [-3.63, 7.23, 20.88], [-3.47, 8.98, 21.92], [-1.55, 7.39, 22.75], [-1.56, 9.14, 23.83], [-3.51, 9.75, 24.42], [-5.41, 3.6, 6.87], [-5.41, 5.4, 7.81], [-0.02, 1.81, 8.75], [-5.41, 3.6, 9.48], [3.58, 7.19, 10.45], [-0.01, 1.8, 11.46], [-5.4, 3.6, 12.06], [-5.39, 5.39, 13.07], [0.0, 1.8, 14.11], [-5.39, 3.6, 14.63], [0.0, 0.0, 15.67], [0.0, 1.8, 16.71], [-5.39, 3.6, 17.23], [-5.39, 5.39, 18.27], [0.01, 1.78, 19.3], [-5.35, 3.59, 20.01], [3.54, 7.13, 20.84], [0.14, 1.72, 21.86], [-4.92, 3.72, 22.96], [-5.51, 5.57, 23.71], [-0.12, 2.19, 24.4], [1.78, 3.6, 6.87], [1.78, 5.4, 7.81], [-0.02, 5.4, 8.75], [1.78, 3.6, 9.48], [-0.02, 3.6, 10.45], [-0.01, 5.4, 11.46], [1.8, 3.6, 12.06], [1.8, 5.39, 13.07], [0.0, 5.39, 14.11], [-5.39, 7.19, 14.63], [0.0, 3.6, 15.67], [0.0, 5.39, 16.71], [-5.39, 7.19, 17.23], [1.8, 5.39, 18.27], [-0.01, 5.32, 19.27], [-5.36, 7.2, 19.76], [0.04, 3.61, 20.83], [0.04, 5.46, 21.81], [1.75, 3.61, 22.28], [1.97, 5.3, 23.44], [0.21, 5.25, 24.45], [1.78, 7.2, 6.87], [-1.81, 1.8, 7.81], [-3.61, 1.81, 8.75], [1.78, 7.2, 9.48], [-0.02, 7.19, 10.45], [-0.01, 8.99, 11.46], [1.8, 7.19, 12.06], [-1.8, 1.8, 13.07], [-3.6, 1.8, 14.11], [1.8, 7.19, 14.63], [0.0, 7.19, 15.67], [-3.6, 1.8, 16.71], [1.8, 7.19, 17.23], [-1.8, 1.8, 18.27], [-0.01, 8.91, 19.27], [1.78, 7.17, 19.8], [0.01, 7.31, 20.89], [-3.43, 1.89, 21.86], [1.89, 7.14, 22.39], [-1.63, 1.79, 23.25], [0.4, 8.55, 24.45], [1.61, 5.89, 43.3], [-3.08, 10.27, 43.54], [-2.89, 10.37, 41.69], [2.38, 7.64, 41.63], [-3.9, 8.49, 41.63], [1.54, 5.84, 39.64], [-3.04, 10.29, 39.7], [-3.01, 10.31, 37.8], [2.39, 7.61, 37.8], [-3.91, 8.51, 37.8], [1.49, 5.82, 35.88], [-3.01, 10.31, 35.88], [-3.01, 10.31, 33.96], [2.39, 7.61, 33.96], [-3.91, 8.51, 33.96], [1.49, 5.82, 32.04], [-3.01, 10.31, 32.04], [-2.93, 10.22, 30.11], [2.35, 7.66, 30.07], [-3.88, 8.59, 30.02], [1.44, 5.9, 28.37], [-6.4, 3.34, 28.16], [-3.22, 10.04, 26.34], [2.34, 7.54, 26.5], [-3.91, 8.48, 26.84], [-0.19, 2.29, 43.3], [-4.88, 6.67, 43.54], [-4.69, 6.77, 41.69], [0.58, 4.05, 41.63], [-5.7, 4.9, 41.63], [-0.26, 2.24, 39.64], [-4.84, 6.7, 39.7], [-4.8, 6.71, 37.8], [0.59, 4.02, 37.8], [-5.7, 4.92, 37.8], [-0.31, 2.22, 35.88], [-4.8, 6.71, 35.88], [-4.8, 6.71, 33.96], [0.59, 4.02, 33.96], [-5.7, 4.92, 33.96], [-0.31, 2.22, 32.04], [-4.8, 6.71, 32.04], [-4.9, 6.61, 30.11], [0.66, 3.97, 29.98], [-5.7, 4.95, 30.22], [-0.37, 2.17, 28.24], [-4.5, 6.35, 28.19], [-4.95, 6.82, 26.42], [0.64, 3.94, 26.8], [-5.24, 5.09, 25.81], [-1.99, 7.69, 43.3], [0.52, 8.47, 43.54], [0.71, 8.57, 41.69], [-1.21, 9.44, 41.63], [-0.31, 6.69, 41.63], [-2.06, 7.63, 39.64], [0.55, 8.5, 39.7], [0.59, 8.51, 37.8], [-1.21, 9.41, 37.8], [-0.31, 6.71, 37.8], [-2.11, 7.61, 35.88], [0.59, 8.51, 35.88], [0.59, 8.51, 33.96], [-1.21, 9.41, 33.96], [-0.31, 6.71, 33.96], [-2.11, 7.61, 32.04], [0.59, 8.51, 32.04], [0.67, 8.58, 30.13], [-1.24, 9.41, 30.19], [-0.32, 6.65, 30.13], [-2.03, 7.59, 28.29], [0.38, 8.58, 28.25], [0.77, 8.52, 26.35], [-1.44, 9.39, 25.95], [-0.34, 6.71, 26.61], [-3.78, 4.09, 43.3], [-1.28, 4.87, 43.54], [-1.09, 4.97, 41.69], [-3.01, 5.85, 41.63], [-2.11, 3.1, 41.63], [-3.86, 4.04, 39.64], [-1.24, 4.9, 39.7], [-1.21, 4.92, 37.8], [-3.01, 5.82, 37.8], [-2.11, 3.12, 37.8], [-3.91, 4.02, 35.88], [-1.21, 4.92, 35.88], [-1.21, 4.92, 33.96], [-3.01, 5.82, 33.96], [-2.11, 3.12, 33.96], [-3.91, 4.02, 32.04], [-1.21, 4.92, 32.04], [-1.32, 5.02, 30.11], [-2.96, 5.84, 30.27], [-2.11, 3.1, 30.14], [-3.9, 3.94, 27.95], [-1.48, 4.98, 28.16], [-0.89, 5.05, 26.3], [-2.33, 5.36, 25.16], [-2.1, 2.94, 26.47]], "largest_force_eV_per_A": 0.047}, "notes_on_the_results": {"warnings": ["The joined cell has rearranged, moving an atom of O in ZrO₂ by 2.1 Å and an atom of O in SrTiO₃ by 1.4 Å, and another search could end elsewhere.", "The crystals have begun to react or mix, and the values include that. These atoms have lost at least half of their shortest bonds to their own crystal, and are bonded to the other: 2 O of SrTiO₃ (from Ti to Zr)."]}, "run_times": ["structure search with the learned potential PET-MAD and D3 (205 atoms): 491 s on 16 vCPUs (AMD EPYC).", "r²SCAN+rVV10 potentials and edges of a bulk crystal in our DFT code, 2 runs (5 to 6 atoms): 4 s each on 16 vCPUs (AMD EPYC).", "HSE06 band edges of a bulk crystal in our DFT code, 2 runs (5 to 6 atoms): 5 to 6 s each on 16 vCPUs (AMD EPYC, Intel Xeon).", "r²SCAN+rVV10 relaxation of a slab in our DFT code, 5 runs (100 to 205 atoms): 41 to 409 s each on 16 vCPUs (AMD EPYC, Intel Xeon).", "r²SCAN+rVV10 single point of a slab in our DFT code, 5 runs (100 to 205 atoms): 78 to 398 s each on 16 vCPUs (AMD EPYC, Intel Xeon)."]}